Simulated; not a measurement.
{"series": "Defects on a site of La in rhombohedral LaAlO3, at the charge 0", "what_changes": "the guest", "about": "These values are gathered from the members' own records, and the series may have further members that aren't given here. A pair of members is compared in the methods that have both. The methods disagree on it if two put it in opposite orders, each by more than any stated margin, and it's otherwise too close to tell if one is within that margin. Signs are counted likewise. A percentage is null where the mean size is within the margin. Agreement between methods doesn't show that they're right.", "quantities": [{"quantity": "the relaxation volume, in Å³", "methods_and_checks": ["Plane-wave PAW DFT, from supercells' stresses, with each method on its own lattice. Against measurements, and as a share of their mean size, HSE06 missed the volumes of 12 dopants in Si, Ge, GaAs and diamond by 20% on average, the pressure shifts of 16 levels in Si, Ge, GaAs and InP by 19%, and the traceless dipoles of 6 defects in Si and diamond by 26%, with every clear sign right. Most of those levels' shifts are largely the band's own. No other host was checked, and so no oxide or nitride."], "members": [{"member": "Ca on a site of La", "HSE06": -1.7, "DD-r²SCAN": -1.6, "HSEsol": -1.8}, {"member": "Sr on a site of La", "HSE06": 0.6, "DD-r²SCAN": 0.7, "HSEsol": 0.2}], "agreement": {"margin": 0.7, "all methods": {"on_each_member's_sign": {"agree": 1, "disagree": 0, "too_close_to_tell": 1}, "on_each_pair's_order": {"agree": 1, "disagree": 0}}, "DD-r²SCAN against HSE06": {"on_each_member's_sign": {"agree": 1, "disagree": 0, "too_close_to_tell": 1}, "on_each_pair's_order": {"agree": 1, "disagree": 0}, "mean_difference": 0.1, "mean_absolute_difference_as_percent_of_the_mean_size": 8.7, "mean_absolute_difference_in_changes_between_members_as_percent_of_their_mean_size": 0.0}, "HSEsol against HSE06": {"on_each_member's_sign": {"agree": 1, "disagree": 0, "too_close_to_tell": 1}, "on_each_pair's_order": {"agree": 1, "disagree": 0}, "mean_difference": -0.25, "mean_absolute_difference_as_percent_of_the_mean_size": 21.7, "mean_absolute_difference_in_changes_between_members_as_percent_of_their_mean_size": 13.0}}}]}